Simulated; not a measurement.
{"formula": "Fr5AgSb2", "space_group": "R-3m", "property": "Bader charges", "method": {"name": "r²SCAN+rVV10, with Bader's analysis of the density", "program": "our DFT code", "known_error": "In our tests on over 100 crystals, our DFT code's and VASP's mean charges of an element differed by 0.01 e in the median, and by about 0.3 e at most, in perchlorates, where our DFT code's match a calculation with all the electrons."}, "notes": ["A Bader charge is not an oxidation state: in a salt it's usually smaller, and in an alloy it also counts how the atoms share the space.", "Our own script averages the atoms' charges, and gives any maximum of the density on a bond between two like atoms of a non-metal or metalloid to those atoms.", "The values leave out spin–orbit coupling.", "The remaining notes are on the crystal's structure and ground state.", "Nearly all the compounds of Fr from which the hull is built are copies of like elements' compounds, so a missing competing phase is likelier than usual.", "Without spin–orbit coupling, a narrow gap in r²SCAN+rVV10 of a compound of Sb, Te, Hg or Tl can be too wide as well as too narrow."], "structure": {"cell": {"a": 6.543, "c": 30.42}, "sites": [["Fr", "3a", 0, 0, 0], ["Fr", "6c", 0, 0, 0.1374], ["Fr", "6c", 0, 0, 0.2828], ["Ag", "3b", 0, 0, 0.5], ["Sb", "6c", 0, 0, 0.4121]], "relaxed_in": "r²SCAN+rVV10", "starting_structure": "a guess, made by putting other elements into another crystal's structure, with its cell estimated from like compounds, by learned potentials and a fit to DFT's volumes"}, "values": {"mean_charges_e": {"Fr": 0.65, "Ag": -0.45, "Sb": -1.4}, "mean_basin_volumes_Å3": {"Fr": 45.4, "Ag": 33.2, "Sb": 57.9}}, "ground_state": {"method": "r²SCAN+rVV10", "program": "our DFT code", "energy_above_hull_meV_per_atom": 0, "magnetic_order": "none"}, "run_times": {"this_property": ["Our DFT code, r²SCAN+rVV10 single point with Bader charges (8 atoms, 108 k-points): 60 s on 4 vCPUs (Intel Xeon)."]}}